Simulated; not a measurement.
{"material": "amorphous Al₄₉Si₄₀Sr₁₁ oxynitride with 6% N", "family": "silicate, aluminate and oxynitride glasses", "design": {"Al": 49, "Mg": 0, "Sr": 11, "La": 0, "Y": 0, "Sc": 0, "Ta": 0, "Ti": 0, "nitrogen": 6}, "nominal_atomic_percent": {"Al": 18.87, "Si": 15.4, "Sr": 4.24, "O": 57.81, "N": 3.69}, "method": "One small cell of this glass, which a learned potential quenched from the melt. r²SCAN in the DFT code relaxed the atoms without spin, in a cell whose volume the potential had set, and HSE06 was run on the result. A gap lies between a cell's highest filled and lowest empty levels at Γ, so tail and defect states count. The formation energy is from the elements' crystals and O₂ and N₂ molecules, with no correction. The quench is many orders of magnitude faster than any real melt's, and the glass has no hydrogen or pores, so a deposited film may be denser or lighter. This composition may crystallise, unmix or lose nitrogen when it is really melted.", "check_against_measurements": "None of these values has been checked against measurements.", "atoms_in_the_cell": {"Al": 15, "N": 3, "O": 45, "Si": 12, "Sr": 3}, "shows_crystalline_order": false, "formation_energy_ev_per_atom": -2.956, "r2scan_gap_ev": 4.46, "hse06_gap_ev": 5.427, "relaxation": {"converged": true, "steps": 6, "energy_change_ev": -0.073, "largest_force_left_ev_per_angstrom": 0.052}, "structure_from_the_learned_potential": {"cubic_cell_side_angstrom": 10.127, "positions_angstrom": {"Al": [[7.27, 6.721, 8.567], [9.492, 8.199, 6.794], [9.655, 9.224, 10.031], [1.764, 9.85, 2.098], [1.996, 8.382, 8.281], [4.324, 0.018, 9.983], [7.319, 4.261, 0.4], [9.536, 4.332, 8.181], [4.413, 4.508, 0.977], [9.044, 2.66, 4.332], [7.265, 9.81, 8.147], [6.97, 5.791, 2.698], [2.441, 3.925, 8.283], [9.536, 1.879, 1.422], [6.952, 0.932, 0.368]], "N": [[2.032, 0.053, 3.98], [1.023, 5.715, 1.198], [9.745, 6.487, 6.043]], "O": [[7.547, 5.777, 4.333], [5.287, 1.558, 0.862], [8.232, 5.232, 9.055], [6.083, 4.578, 1.793], [3.863, 4.548, 7.562], [0.326, 0.266, 1.079], [0.314, 3.642, 9.498], [8.758, 3.111, 7.261], [8.785, 1.626, 2.953], [4.64, 9.102, 4.66], [2.134, 5.566, 5.022], [3.712, 3.273, 2.118], [6.121, 3.222, 7.277], [2.411, 2.231, 8.018], [1.517, 0.102, 6.672], [8.339, 0.126, 9.498], [9.724, 6.76, 3.304], [6.075, 5.939, 7.606], [9.644, 9.374, 5.427], [2.078, 8.119, 1.982], [7.965, 2.516, 0.543], [1.088, 4.873, 7.473], [6.212, 7.361, 2.522], [3.161, 9.869, 8.517], [7.322, 0.817, 6.852], [9.707, 4.289, 4.317], [2.021, 7.417, 6.843], [3.049, 0.701, 1.252], [8.378, 5.42, 1.561], [4.476, 1.242, 3.493], [5.586, 4.287, 9.62], [7.466, 2.52, 5.047], [0.786, 3.0, 1.745], [6.972, 9.701, 1.588], [6.786, 7.499, 10.039], [3.735, 1.07, 6.009], [5.877, 0.183, 9.098], [2.452, 7.392, 9.597], [7.852, 8.182, 7.602], [0.314, 1.82, 5.052], [3.666, 6.04, 1.514], [9.46, 7.792, 0.845], [4.646, 8.744, 0.841], [0.229, 8.694, 8.426], [2.73, 4.118, 10.06]], "Si": [[2.352, 6.855, 0.964], [6.168, 8.303, 1.176], [7.409, 2.445, 6.671], [3.681, 0.241, 4.57], [5.406, 4.528, 7.953], [9.682, 6.46, 1.694], [1.205, 4.114, 0.626], [0.783, 0.269, 5.201], [9.153, 5.825, 4.56], [2.779, 0.879, 7.321], [4.137, 1.74, 1.977], [1.291, 6.079, 6.284]], "Sr": [[3.659, 7.139, 3.817], [7.084, 0.066, 4.135], [1.943, 3.45, 3.979]]}}, "structure_relaxed_by_dft": {"cubic_cell_side_angstrom": 10.127, "positions_angstrom": {"Al": [[7.248, 6.716, 8.548], [9.493, 8.193, 6.801], [9.644, 9.215, 10.039], [1.747, 9.84, 2.126], [1.999, 8.364, 8.288], [4.326, 0.008, 10.002], [7.328, 4.284, 0.394], [9.529, 4.33, 8.17], [4.426, 4.534, 0.955], [9.041, 2.665, 4.352], [7.268, 9.812, 8.147], [6.997, 5.796, 2.687], [2.443, 3.929, 8.279], [9.545, 1.89, 1.418], [6.949, 0.921, 0.364]], "N": [[2.002, 0.068, 3.997], [1.036, 5.723, 1.206], [9.75, 6.489, 6.036]], "O": [[7.538, 5.749, 4.336], [5.265, 1.521, 0.862], [8.224, 5.237, 9.041], [6.088, 4.597, 1.785], [3.865, 4.542, 7.547], [0.314, 0.254, 1.092], [0.307, 3.653, 9.5], [8.757, 3.124, 7.227], [8.813, 1.635, 2.961], [4.65, 9.134, 4.617], [2.155, 5.566, 5.017], [3.715, 3.299, 2.097], [6.119, 3.207, 7.277], [2.422, 2.227, 8.019], [1.502, 0.082, 6.693], [8.342, 0.126, 9.496], [9.7, 6.755, 3.303], [6.077, 5.93, 7.556], [9.632, 9.369, 5.44], [2.095, 8.114, 2.025], [7.955, 2.51, 0.547], [1.096, 4.865, 7.456], [6.236, 7.361, 2.513], [3.163, 9.862, 8.518], [7.333, 0.818, 6.853], [9.715, 4.289, 4.323], [2.03, 7.413, 6.844], [3.023, 0.701, 1.266], [8.395, 5.403, 1.559], [4.417, 1.285, 3.492], [5.594, 4.305, 9.604], [7.451, 2.512, 5.039], [0.795, 3.009, 1.741], [6.984, 9.695, 1.576], [6.754, 7.496, 10.016], [3.715, 1.056, 6.008], [5.878, 0.175, 9.101], [2.452, 7.393, 9.619], [7.846, 8.188, 7.591], [0.3, 1.825, 5.098], [3.69, 6.063, 1.52], [9.454, 7.788, 0.857], [4.651, 8.753, 0.868], [0.229, 8.667, 8.434], [2.731, 4.146, 10.046]], "Si": [[2.365, 6.866, 0.991], [6.171, 8.299, 1.171], [7.408, 2.442, 6.66], [3.663, 0.249, 4.556], [5.41, 4.52, 7.936], [9.689, 6.453, 1.697], [1.213, 4.127, 0.622], [0.757, 0.277, 5.23], [9.144, 5.819, 4.558], [2.767, 0.869, 7.325], [4.11, 1.753, 1.964], [1.302, 6.078, 6.276]], "Sr": [[3.761, 7.11, 3.86], [7.082, 0.065, 4.099], [1.961, 3.441, 4.014]]}}, "run_times": ["a learned potential's quench at 7 K/ps in LAMMPS, 4 melts to a run, 4 runs (397 to 400 atoms): 3,879 to 4,170 s each on 4 vCPUs (AMD EPYC).", "a learned potential's quench of 6 small cells in LAMMPS (78 atoms): 204 s on 4 vCPUs (AMD EPYC).", "r²SCAN relaxation, 6 runs (78 to 81 atoms): 41 to 114 s each on 16 vCPUs (AMD EPYC, Intel Xeon).", "r²SCAN single point, 6 runs (78 to 81 atoms): 5 to 19 s each on 16 vCPUs (AMD EPYC, Intel Xeon).", "HSE06 single point, 6 runs (78 to 81 atoms): 17 to 44 s each on 16 vCPUs (AMD EPYC, Intel Xeon)."]}